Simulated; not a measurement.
{"reaction": "WCl5 + cyclo[OSiH2OSiH2] → W(OSiH2OSiH2Cl)Cl4", "site": "cyclo[OSiH2OSiH2] stands for a siloxane ring of two Si. The surface is silica.", "what": "Exchange, which opens the ring. It breaks W–Cl and Si–O, and makes W–O and Si–Cl.", "about": "In area-selective deposition, unwanted growth often starts at a few sites or flaws of the surface that should stay bare. This is one first reaction at such a site, of a precursor, a fragment of one, an inhibitor, a co-reactant or a by-product. The second reactant is a small molecule that stands for one site of a surface, and its other groups only cap the bonds that would go on into the solid. It's free in the gas, so it lacks the solid's stiffness, crowding and neighbouring sites, and a cap that bends round and binds can set a value or a trend. Each molecule is taken as a monomer, though some dimerise, as many of Al's do. The entropies and rates are those of two free molecules, so they don't give a chance of sticking to a surface. The reaction was listed by rule, so the same pair may react faster in another way, and its molecules may never have been made. A complex may be held by a cap, and needn't be the lowest. Formulas show which atoms were joined at the start, and no multiple bonds.", "method": {"program": "PySCF 2.15.1, in Gaussian basis sets with density fitting. Elements beyond Kr have scalar-relativistic core potentials, and lighter ones no relativity.", "search": "The learned potential OrbMol-v2 searched each molecule's shapes, conformers and spins. It sought the path from random guesses with the bonds half made, and by drawing the free molecules together, and followed each saddle down on both sides. Isomers of one complex are taken to interconvert freely.", "structures": "The lowest few forms of each molecule and the lowest path's saddles were relaxed in ωB97X-D3(BJ), in def2-TZVP with def2-SVP on C and H. So were that path's intermediates, and the reactants' complex and the deepest one where the potential binds them by over 34 kJ/mol, in one whole spin. That functional also gave the harmonic vibrations (by finite differences), the dipoles, the Mayer bond orders and the Hirshfeld charges, whose free atoms are spherical, spin-restricted Hartree–Fock ones.", "energies": "Single points on those structures in def2-TZVPD, with no counterpoise correction. ωB97M-V is the main method, and each molecule has the spin that is lowest in it. Open shells are unrestricted, and so is a singlet saddle, pair's complex or molecule with a partly filled d shell, where ωB97X-D3(BJ) finds that lower. Those states were tested for stability only in that functional, from which the others start. The d⁰ molecules of Cr, Ru and Os were tested too, unless a doubt says otherwise, but are taken as open shells only where all four functionals prefer that by 8 kJ/mol or more, since exact exchange favours it. Other singlet molecules are restricted and untested. r²SCAN has no exact exchange, and usually puts barriers too low. Spin–orbit coupling is left out, but for the levels of free O, OH and halogen atoms, which are from separate first-order PBE0 runs in our DFT code.", "thermal_terms": "Ideal gases at 1 bar, of rigid rotors with unscaled harmonic vibrations, each in one conformer. The entropy of modes under about 100 cm⁻¹ is damped by Grimme's formula. All the methods share these terms.", "rates": "Transition-state theory from the free reactants over each saddle, with Eckart's tunnelling. That is in series with their meeting, as hard spheres 5 Å across, and with the products' parting, by detailed balance with such a meeting (or for a single product, with its falling apart at kT/h). They're forward rates, in the limit of high pressure, with any complex in a steady state. An error of 10 kJ/mol changes one eightfold at 300 °C. The shared entropies' error can be tenfold too, and isn't in the spread."}, "known_errors": ["Against measurements on small molecules, ωB97M-V missed three of our five marks. Its reaction enthalpies are off by 7 kJ/mol on average (8%) in 27 cases with no transition metal, which passed, and by 20 (24%) in 14 with one, which missed. Its 16 rates of abstraction are off threefold on average, which passed. Its 12 other rates are off twentyfold, and their changes between like cases by 106%, which missed. The worst are its only two of transition metals: Ti(NMe2)4 with NH3 is ten million times too slow, for no known reason, and Fe(CO)4 with H2, which changes spin, 20,000 times too fast. Its 20 activation energies are off by 7 kJ/mol (42%), which missed. In that order CCSD(T), which lacks that Ti case, is off by 6%, 16%, elevenfold, eightfold and 21%. Four more cases have no calculated rate. Nearly all the rates are of silanes and germanes, and none is of Mo, W, Ru, Rh or Ir, nor of an exchange between centres, a silylation, an addition to an oxo or a transfer of O.", "In 47 random cases with a rate, most of them small, a separate search from other random starts gave one over ten times higher in 1 (2%), by 300,000 times, and over ten times lower in 2.", "DFT refines only the potential's lowest saddle for a stage, unless that fails. ", "No site's model was checked against a measurement on a surface. So a small difference between two sites may be chance."], "molecules": {"WCl5": {"spin": "doublet", "reacting_bonds": ["W–Cl 2.30 Å, order 1.10"], "charges_e": ["W +0.51"], "dipole_D": 0.77, "symmetry_number": 6}, "cyclo[OSiH2OSiH2]": {"spin": "singlet", "reacting_bonds": ["Si–O 1.68 Å, order 1.06"], "charges_e": ["Si +0.50"], "dipole_D": 0.0, "symmetry_number": 4}, "W(OSiH2OSiH2Cl)Cl4": {"spin": "doublet", "reacting_bonds": ["W–O 1.80 Å, order 1.25", "Si–Cl 2.04 Å, order 1.16"], "charges_e": ["W +0.61", "Si +0.41"], "dipole_D": 2.8, "symmetry_number": 1}}, "the_parted_bond_in_the_product": "W–Cl 5.42 Å, order 0.00", "reaction_enthalpy_at_298_K_kJ_mol": {"ωB97M-V": -166.0, "PW6B95-D3(BJ)": -156.6, "PBE0-D3(BJ)": -160.5, "r²SCAN-D4": -156.9, "range": "9.4 kJ/mol, 6% of their mean size", "signs": "agree"}, "of_which_zero_point_kJ_mol": 4.3, "reaction_entropy_at_298_K_J_mol_K": -140.0, "ωB97M-V_reaction_free_energy_at_1_bar_kJ_mol": {"100 °C": -112.5, "200 °C": -96.9, "300 °C": -81.2, "400 °C": -65.5}, "paths": [{"whole_spin": "doublet", "tries": 192, "path": "The lowest found. A lower one may exist.", "stages": [{"saddle_between": "the reactants' complex and the product, by descents in DFT", "imaginary_mode_cm-1": "162i", "enthalpy_over_the_free_reactants_at_298_K_kJ_mol": {"ωB97M-V": -58.2, "PW6B95-D3(BJ)": -57.2, "PBE0-D3(BJ)": -56.9, "r²SCAN-D4": -51.3, "range": "6.9 kJ/mol, 12% of their mean size", "signs": "agree"}, "of_which_zero_point_kJ_mol": 3.9, "entropy_at_298_K_J_mol_K": -168.7, "parting": ["W–Cl 2.50 Å, order 0.53", "Si–O 1.94 Å, order 0.53"], "forming": ["W–O 1.97 Å, order 0.66", "Si–Cl 2.31 Å, order 0.67"], "charge_on_the_first_reactants_atoms_e": -0.04, "spin_on_them": 0.99, "structure_Å": "W 0.00 0.00 0.00; Cl -1.12 -1.25 -1.85; Cl 0.88 -2.01 0.76; Cl -0.74 1.97 -0.94; Cl -1.86 -0.27 1.19; Cl 1.44 1.13 1.32; O 1.28 -0.14 -1.49; Si 0.74 -0.94 -3.18; H 0.36 0.33 -3.82; H 0.29 -2.13 -3.93; O 2.41 -1.22 -3.21; Si 2.90 -0.51 -1.83; H 3.67 0.74 -2.00; H 3.49 -1.42 -0.82"}], "lowest_complexes_found": [{"what": "the reactants' complex", "enthalpy_over_the_free_reactants_at_298_K_kJ_mol": {"ωB97M-V": -99.1, "PW6B95-D3(BJ)": -97.2, "PBE0-D3(BJ)": -94.8, "r²SCAN-D4": -91.2, "range": "7.9 kJ/mol, 8% of their mean size", "signs": "agree"}, "entropy_at_298_K_J_mol_K": -152.5, "parting": ["W–Cl 2.33 Å, order 0.97", "Si–O 1.72 Å, order 0.80"], "forming": ["W–O 2.10 Å, order 0.41", "Si–Cl 3.12 Å, order 0.10"], "charge_on_the_first_reactants_atoms_e": -0.14, "spin_on_them": 0.98}]}], "rates": {"°C": [100, 200, 300, 400], "log10_rate_constant_cm3_per_molecule_and_s": {"ωB97M-V": [-9.6, -9.6, -9.9, -10.4], "PW6B95-D3(BJ)": [-9.6, -9.6, -9.9, -10.4], "PBE0-D3(BJ)": [-9.6, -9.6, -9.9, -10.4], "r²SCAN-D4": [-9.6, -9.8, -10.3, -10.9], "range": [0.0, 0.2, 0.4, 0.5]}, "ωB97M-V_log10_chance_per_collision": [0.0, -0.1, -0.4, -0.9], "ωB97M-V_limited_at_300_°C_by": "a saddle", "ωB97M-V_tunnelling_factor_at_the_highest_saddle": [1.0, 1.0, 1.0, 1.0]}, "doubts": ["An open 5d shell has strong spin–orbit coupling, which is left out, and can move these energies by tens of kJ/mol.", "Some of these results are doubtful; see the notes after them."], "notes_on_the_results": {"doubts": ["Its highest saddle lies below the free reactants in electronic energy, where transition-state theory overstates the rate. No barrier was sought on the way into the complex before it."]}, "run_times": ["search over shapes, conformers and spins, with the learned potential OrbMol-v2, 3 runs (6 to 14 atoms): 16 to 67 s each on 4 vCPUs (AMD EPYC).", "ωB97X-D3(BJ) relaxations and vibrations, and single points in four functionals, in PySCF, 4 runs (6 to 14 atoms): 1,793 to 5,020 s each on 16 vCPUs (AMD EPYC).", "ωB97X-D3(BJ) relaxations and vibrations, and single points in four functionals, in PySCF (8 atoms): 87 s on 8 vCPUs (AMD EPYC).", "search for a reaction's path, with the learned potential OrbMol-v2, 2 runs (14 atoms): 270 to 568 s each on 16 vCPUs (AMD EPYC).", "ωB97X-D3(BJ) saddle search and vibrations, and single points in four functionals, in PySCF (14 atoms): 7,514 s on 16 vCPUs (AMD EPYC).", "ωB97X-D3(BJ) relaxation of a complex, its vibrations, and single points in four functionals, in PySCF (14 atoms): 3,486 s on 16 vCPUs (AMD EPYC).", "search for forms with a further donor on the metal, with the learned potential OrbMol-v2 (14 atoms): 33 s on 8 vCPUs (Intel Xeon)."]}